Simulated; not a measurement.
{"formula": "Ag2ZnO4", "space_group": "I4_1/a", "property": "Bader charges", "method": {"name": "r²SCAN, with Bader's analysis of the density", "program": "our DFT code", "known_error": "In our tests on over 100 crystals, our DFT code's and VASP's mean charges of an element differed by 0.01 e in the median, and by about 0.3 e at most, in perchlorates, where our DFT code's match a calculation with all the electrons."}, "notes": ["A Bader charge is not an oxidation state: in a salt it's usually smaller, and in an alloy it also counts how the atoms share the space.", "Our own script averages the atoms' charges, and gives any maximum of the density on a bond between two like atoms of a non-metal or metalloid to those atoms.", "The remaining notes are on the crystal's structure and ground state.", "The gap of an oxide of Zn, Cd, In or tetravalent Sn in r²SCAN is often half the real one."], "structure": {"origin_choice": 2, "cell": {"a": 5.584, "c": 10.382}, "sites": [["Ag", "8c", 0, 0, 0], ["Zn", "4b", 0, 0.25, 0.625], ["O", "16f", 0.1885, 0.0622, 0.8381]], "relaxed_in": "r²SCAN", "starting_structure": "a guess, made by putting other elements into a structure that a learned potential had relaxed, and scaling its cell"}, "values": {"mean_charges_e": {"Ag": 1.12, "Zn": 1.4, "O": -0.91}, "mean_basin_volumes_Å3": {"Ag": 13.0, "Zn": 9.6, "O": 11.3}}, "ground_state": {"method": "r²SCAN", "program": "our DFT code", "energy_above_hull_meV_per_atom": 115, "magnetic_order": "none"}, "run_times": {"this_property": ["Our DFT code, r²SCAN single point with Bader charges (14 atoms, 245 k-points): 12 s on 4 vCPUs (AMD EPYC)."]}}